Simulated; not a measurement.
{"material": "P-3m1 Pr₂O₃(0001) on P4/nmm ThOSe(001)", "family": "junctions of semiconductors and insulators", "design": {"substrate": "ThOSe", "film": "Pr2O3", "fit": 1}, "method": "One abrupt interface between two stoichiometric slabs in vacuum, at 0 K, with the film strained to the substrate. Indices are on the axes of each space group's standard setting. Each crystal was relaxed beforehand in r²SCAN+rVV10 in VASP. The learned potential PET-MAD ranked its faces and endings, and with D3 chose the arrangement, and but for magnetic metals and some other magnets set the film's thinning and inner displacements and each slab's far face, which DFT holds as they are. r²SCAN+rVV10 in our DFT code (PAW, 480 eV, dipole correction) relaxed up to 6 Å on each side of the interface, and the same atoms of each slab alone, for up to three pairs of endings. The values are those of the pair with the highest work of separation less the cost of its two cuts, which is the potential's less what the bare slabs gain in DFT. Band edges are those of the unstrained bulk crystals in HSE06, plus any spin–orbit shift from r²SCAN in VASP, lined up by the atoms' potentials in each slab's middle, and followed to the interface along any field there.", "check_against_measurements": {"summary": "The valence offsets were compared with published measurements on 103 pairs, whatever face was measured, and the conduction offsets on 40, many of them derived from measured gaps. They were 0.91 and 0.93 eV off (root mean square). Half of the valence offsets were within 0.38 eV, but 19 missed by over 1 eV, and the worst by 3.9 eV. Sorted afterwards, those with a face that is said to be made neutral by a partly filled plane, or with a warning of a field, did no better than predicting no change, and those with a gap of over 6 eV were about 1.2 eV off. The work and the dipole are unchecked. About a fifth of the library was added after this comparison: most of its magnets, ordered alloys and semimetals, every crystal of over 24 atoms, and those with Pr, Nd or a noble gas.", "properties": {"valence offset": {"bar": "missed, with a mean error in a change of 0.92 eV, against a bar of 0.35 and 1.76 for predicting no change", "least_change_taken_as_resolved": "0.95 eV"}, "conduction offset": {"bar": "missed, with a mean error in a change of 0.70 eV, against a bar of 0.35 and 1.42 for predicting no change", "least_change_taken_as_resolved": "0.95 eV"}}}, "warnings": ["The 4f electrons of Pr are held in the core, as for a trivalent atom, by pslibrary's PAW files with an added f projector that was set by agreement with VASP.", "In real Pr₂O₃, 4f levels can lie inside this gap, which may then be narrower by over 1 eV, with a higher valence edge, and neither code has them.", "Nothing tests how far the two crystals would react in time, or whether this interface could be grown. Other faces, endings or oxygen contents can give very different values."], "substrate": {"formula": "ThOSe", "space_group": "P4/nmm", "lattice_lengths_A": [4.03, 4.03, 7.042], "face": "(001)", "cells_in_the_ending": 1, "outer_planes_before_relaxing": "Se, Th at 1.2 Å, O₂ at 2.5 Å", "on_the_relaxed_bare_face": "each element's outermost atom lies at a depth of 0.0 Å for Se, 1.3 Å for Th and 2.6 Å for O", "hse06_gap_eV": 1.31, "r2scan_rvv10_gap_without_spin_orbit_coupling_eV": 1.17, "spin_orbit_coupling_included": true, "bare_ionisation_energy_eV": 6.3, "bare_electron_affinity_eV": 4.99}, "film": {"formula": "Pr2O3", "space_group": "P-3m1", "lattice_lengths_A": [3.882, 3.882, 6.031], "face": "(0001)", "cells_in_the_ending": 1, "outer_planes_before_relaxing": "O, Pr at 0.6 Å, O at 2.1 Å", "on_the_relaxed_bare_face": "each element's outermost atom lies at a depth of 0.0 Å for O and 0.6 Å for Pr", "note": "The lattice lengths are the unstrained crystal's, and the bare levels the strained film's.", "hse06_gap_eV": 5.2, "r2scan_rvv10_gap_without_spin_orbit_coupling_eV": 4.14, "spin_orbit_coupling_included": true, "bare_ionisation_energy_eV": 6.42, "bare_electron_affinity_eV": 1.22}, "fit": "6 cells of Pr₂O₃(0001) on 5 of ThOSe(001), with [11-20] along [100], in 81.2 Å² and 210 atoms; the film is strained by +3.8% and −0.1% in the plane and −2.5% along its normal", "values": {"valence_offset_eV": -0.31, "conduction_offset_eV": 3.58, "work_of_separation_J_per_m2": 0.39, "shortest_distance_across_A": 3.1, "interface_dipole_eV": -0.19, "alignment": "straddling (type I), with the lower conduction edge in ThOSe and the higher valence edge in ThOSe"}, "standard_errors": {}, "definitions": {"valence_offset_eV": "The film's valence edge less the substrate's.", "conduction_offset_eV": "The film's conduction edge less the substrate's.", "work_of_separation_J_per_m2": "The energy to part the interface into two relaxed slabs, with the film still strained.", "shortest_distance_across_A": "The shortest distance between an atom of the substrate and one of the film.", "interface_dipole_eV": "How far joining raises the film's levels against the substrate's, from where a common vacuum level puts them."}, "search": ["the learned potential PET-MAD, with D3's dispersion, relaxed 32 placings, and has a work of separation of 0.62 J/m² for this one", "ThOSe ends, before relaxing and in one cell of its face, in Se, Th at 1.2 Å, O₂ at 2.5 Å", "Pr₂O₃ ends, before relaxing and in one cell of its face, in O, Pr at 0.6 Å, O at 2.1 Å", "the potential has no spin, and was given La in place of Pr"], "other_endings": [], "bonding": "shortest distance across 3.10 Å (O–Se, the film's atom first); contacts within 1.17 times their covalent radii and 0.7 Å of both atoms' shortest: Pr–Se 6.2 per nm² at 3.27–3.69 Å", "structure": {"cell_A": [[4.03, 0.0, 0.0], [0.0, 20.15, 0.0], [0.0, 0.0, 60.48]], "symbols": "Se Th O O Th Se Se Th O O Th Se Se Th O O Th Se Se Th O O Th Se Se Th O O Th Se Se Th O O Th Se Se Th O O Th Se Se Th O O Th Se Se Th O O Th Se Se Th O O Th Se Se Th O O Th Se Se Th O O Th Se Se Th O O Th Se Se Th O O Th Se Se Th O O Th Se Se Th O O Th Se Se Th O O Th Se Se Th O O Th Se Se Th O O Th Se Se Th O O Th Se O Pr O Pr O O Pr O Pr O O Pr O Pr O O Pr O Pr O O Pr O Pr O O Pr O Pr O O Pr O Pr O O Pr O Pr O O Pr O Pr O O Pr O Pr O O Pr O Pr O O Pr O Pr O O Pr O Pr O O Pr O Pr O O Pr O Pr O O Pr O Pr O O Pr O Pr O O Pr O Pr O", "substrate_atoms": 120, "positions_from_the_learned_potential_A": [[2.01, 0.0, 7.69], [4.03, 2.01, 8.98], [0.0, 20.15, 10.27], [2.02, 2.02, 10.27], [2.02, 0.0, 11.59], [0.0, 2.02, 12.8], [2.02, 0.0, 14.74], [0.0, 2.02, 15.97], [0.0, 0.0, 17.29], [2.02, 2.02, 17.29], [2.02, 0.0, 18.62], [0.0, 2.02, 19.84], [2.02, 0.0, 21.79], [0.0, 2.02, 23.01], [0.0, 0.0, 24.34], [2.02, 2.02, 24.34], [2.02, 0.0, 25.66], [0.0, 2.02, 26.89], [2.02, 0.0, 28.83], [0.01, 2.01, 30.01], [0.01, 20.14, 31.34], [2.03, 2.01, 31.35], [2.02, 20.15, 32.63], [0.03, 1.99, 33.91], [2.01, 4.03, 7.69], [4.03, 6.04, 8.98], [0.0, 4.03, 10.27], [2.02, 6.05, 10.27], [2.02, 4.03, 11.59], [0.0, 6.05, 12.8], [2.02, 4.03, 14.74], [0.0, 6.05, 15.97], [0.0, 4.03, 17.29], [2.02, 6.05, 17.29], [2.02, 4.03, 18.62], [0.0, 6.05, 19.84], [2.02, 4.03, 21.79], [0.0, 6.05, 23.01], [0.0, 4.03, 24.34], [2.02, 6.05, 24.34], [2.02, 4.03, 25.66], [0.0, 6.05, 26.89], [2.02, 4.03, 28.83], [4.02, 6.04, 30.02], [0.0, 4.02, 31.35], [2.0, 6.04, 31.36], [2.02, 4.02, 32.63], [3.97, 6.01, 33.92], [2.01, 8.06, 7.69], [4.03, 10.07, 8.98], [0.0, 8.06, 10.27], [2.02, 10.08, 10.27], [2.02, 8.06, 11.59], [0.0, 10.08, 12.8], [2.02, 8.06, 14.74], [0.0, 10.08, 15.97], [0.0, 8.06, 17.29], [2.02, 10.08, 17.29], [2.02, 8.06, 18.62], [0.0, 10.08, 19.84], [2.02, 8.06, 21.79], [0.0, 10.08, 23.01], [0.0, 8.06, 24.34], [2.02, 10.08, 24.34], [2.02, 8.06, 25.66], [0.0, 10.08, 26.89], [2.02, 8.06, 28.83], [0.0, 10.07, 30.03], [0.0, 8.06, 31.38], [2.03, 10.07, 31.37], [2.01, 8.05, 32.64], [0.07, 10.08, 33.99], [2.01, 12.09, 7.69], [4.03, 14.1, 8.98], [0.0, 12.09, 10.27], [2.02, 14.11, 10.27], [2.02, 12.09, 11.59], [0.0, 14.11, 12.8], [2.02, 12.09, 14.74], [0.0, 14.11, 15.97], [0.0, 12.09, 17.29], [2.02, 14.11, 17.29], [2.02, 12.09, 18.62], [0.0, 14.11, 19.84], [2.02, 12.09, 21.79], [0.0, 14.11, 23.01], [0.0, 12.09, 24.34], [2.02, 14.11, 24.34], [2.02, 12.09, 25.66], [0.0, 14.11, 26.89], [2.02, 12.09, 28.83], [4.03, 14.11, 30.01], [0.0, 12.09, 31.38], [2.0, 14.11, 31.35], [2.01, 12.1, 32.64], [3.98, 14.14, 33.96], [2.01, 16.12, 7.69], [4.03, 18.13, 8.98], [0.0, 16.12, 10.27], [2.02, 18.14, 10.27], [2.02, 16.12, 11.59], [0.0, 18.14, 12.8], [2.02, 16.12, 14.74], [0.0, 18.14, 15.97], [0.0, 16.12, 17.29], [2.02, 18.14, 17.29], [2.02, 16.12, 18.62], [0.0, 18.14, 19.84], [2.02, 16.12, 21.79], [0.0, 18.14, 23.01], [0.0, 16.12, 24.34], [2.02, 18.14, 24.34], [2.02, 16.12, 25.66], [0.0, 18.14, 26.89], [2.02, 16.12, 28.83], [0.0, 18.14, 30.01], [0.0, 16.12, 31.34], [2.03, 18.14, 31.35], [2.03, 16.13, 32.61], [0.03, 18.14, 33.92], [3.13, 18.67, 52.79], [1.11, 19.75, 52.18], [3.13, 0.82, 50.65], [3.13, 18.79, 49.17], [1.11, 19.87, 48.52], [3.13, 18.8, 46.73], [1.11, 19.87, 46.11], [3.12, 0.87, 44.67], [3.13, 18.82, 43.22], [1.11, 19.89, 42.61], [3.1, 18.83, 40.82], [1.07, 19.9, 40.13], [3.36, 0.92, 38.63], [3.28, 18.95, 37.04], [1.29, 20.05, 36.48], [1.12, 15.31, 52.79], [3.13, 16.39, 52.18], [1.12, 17.61, 50.65], [1.11, 15.43, 49.17], [3.13, 16.51, 48.52], [1.11, 15.44, 46.73], [3.13, 16.52, 46.11], [1.11, 17.66, 44.67], [1.11, 15.46, 43.22], [3.12, 16.53, 42.61], [1.13, 15.5, 40.83], [3.16, 16.55, 40.14], [0.88, 17.73, 38.66], [0.95, 15.57, 37.11], [2.94, 16.62, 36.57], [3.13, 11.96, 52.79], [1.11, 13.04, 52.18], [3.13, 14.25, 50.65], [3.13, 12.07, 49.17], [1.11, 13.15, 48.52], [3.13, 12.08, 46.73], [1.11, 13.16, 46.11], [3.12, 14.31, 44.67], [3.13, 12.1, 43.22], [1.11, 13.18, 42.61], [3.11, 12.13, 40.86], [1.1, 13.18, 40.17], [3.34, 14.36, 38.71], [3.29, 12.26, 37.19], [1.29, 13.26, 36.66], [1.12, 8.6, 52.79], [3.13, 9.68, 52.18], [1.12, 10.9, 50.65], [1.11, 8.71, 49.17], [3.13, 9.79, 48.52], [1.11, 8.72, 46.73], [3.13, 9.8, 46.11], [1.11, 10.95, 44.67], [1.11, 8.74, 43.22], [3.12, 9.82, 42.61], [1.12, 8.75, 40.82], [3.14, 9.85, 40.15], [0.95, 11.06, 38.84], [1.0, 8.89, 37.25], [2.99, 9.96, 36.93], [3.13, 5.24, 52.79], [1.11, 6.32, 52.18], [3.13, 7.54, 50.65], [3.13, 5.36, 49.17], [1.11, 6.43, 48.52], [3.13, 5.36, 46.73], [1.11, 6.44, 46.11], [3.12, 7.59, 44.67], [3.13, 5.38, 43.22], [1.11, 6.46, 42.61], [3.11, 5.36, 40.84], [1.09, 6.46, 40.16], [3.27, 7.59, 38.77], [3.22, 5.57, 37.14], [1.23, 6.68, 36.65], [1.12, 1.88, 52.79], [3.13, 2.96, 52.18], [1.12, 4.18, 50.65], [1.11, 2.0, 49.17], [3.13, 3.07, 48.52], [1.11, 2.01, 46.73], [3.13, 3.08, 46.11], [1.11, 4.23, 44.67], [1.11, 2.02, 43.22], [3.12, 3.1, 42.61], [1.14, 2.02, 40.82], [3.16, 3.11, 40.13], [0.92, 4.29, 38.7], [0.96, 2.19, 37.05], [2.95, 3.32, 36.55]], "relaxed_positions_A": [[2.01, 0.0, 7.69], [4.03, 2.01, 8.98], [0.0, 20.15, 10.27], [2.02, 2.02, 10.27], [2.02, 0.0, 11.59], [0.0, 2.02, 12.8], [2.02, 0.0, 14.74], [0.0, 2.02, 15.97], [0.0, 0.0, 17.29], [2.02, 2.02, 17.29], [2.02, 0.0, 18.62], [0.0, 2.02, 19.84], [2.02, 0.0, 21.79], [0.0, 2.02, 23.01], [0.0, 0.0, 24.34], [2.02, 2.02, 24.34], [2.02, 0.0, 25.66], [0.0, 2.02, 26.89], [2.02, 0.0, 28.83], [0.0, 2.0, 30.06], [0.0, 20.15, 31.38], [2.03, 2.01, 31.38], [2.0, 20.15, 32.74], [0.04, 2.01, 33.95], [2.01, 4.03, 7.69], [4.03, 6.04, 8.98], [0.0, 4.03, 10.27], [2.02, 6.05, 10.27], [2.02, 4.03, 11.59], [0.0, 6.05, 12.8], [2.02, 4.03, 14.74], [0.0, 6.05, 15.97], [0.0, 4.03, 17.29], [2.02, 6.05, 17.29], [2.02, 4.03, 18.62], [0.0, 6.05, 19.84], [2.02, 4.03, 21.79], [0.0, 6.05, 23.01], [0.0, 4.03, 24.34], [2.02, 6.05, 24.34], [2.02, 4.03, 25.66], [0.0, 6.05, 26.89], [2.02, 4.03, 28.83], [4.02, 6.03, 30.04], [-0.01, 4.03, 31.36], [1.99, 6.05, 31.36], [2.01, 4.02, 32.68], [3.95, 6.01, 33.95], [2.01, 8.06, 7.69], [4.03, 10.07, 8.98], [0.0, 8.06, 10.27], [2.02, 10.08, 10.27], [2.02, 8.06, 11.59], [0.0, 10.08, 12.8], [2.02, 8.06, 14.74], [0.0, 10.08, 15.97], [0.0, 8.06, 17.29], [2.02, 10.08, 17.29], [2.02, 8.06, 18.62], [0.0, 10.08, 19.84], [2.02, 8.06, 21.79], [0.0, 10.08, 23.01], [0.0, 8.06, 24.34], [2.02, 10.08, 24.34], [2.02, 8.06, 25.66], [0.0, 10.08, 26.89], [2.02, 8.06, 28.83], [0.01, 10.08, 30.04], [0.0, 8.06, 31.37], [2.04, 10.08, 31.36], [2.02, 8.05, 32.67], [0.1, 10.07, 33.98], [2.01, 12.09, 7.69], [4.03, 14.1, 8.98], [0.0, 12.09, 10.27], [2.02, 14.11, 10.27], [2.02, 12.09, 11.59], [0.0, 14.11, 12.8], [2.02, 12.09, 14.74], [0.0, 14.11, 15.97], [0.0, 12.09, 17.29], [2.02, 14.11, 17.29], [2.02, 12.09, 18.62], [0.0, 14.11, 19.84], [2.02, 12.09, 21.79], [0.0, 14.11, 23.01], [0.0, 12.09, 24.34], [2.02, 14.11, 24.34], [2.02, 12.09, 25.66], [0.0, 14.11, 26.89], [2.02, 12.09, 28.83], [4.03, 14.12, 30.04], [0.01, 12.09, 31.38], [2.01, 14.1, 31.36], [2.02, 12.1, 32.68], [3.99, 14.13, 33.97], [2.01, 16.12, 7.69], [4.03, 18.13, 8.98], [0.0, 16.12, 10.27], [2.02, 18.14, 10.27], [2.02, 16.12, 11.59], [0.0, 18.14, 12.8], [2.02, 16.12, 14.74], [0.0, 18.14, 15.97], [0.0, 16.12, 17.29], [2.02, 18.14, 17.29], [2.02, 16.12, 18.62], [0.0, 18.14, 19.84], [2.02, 16.12, 21.79], [0.0, 18.14, 23.01], [0.0, 16.12, 24.34], [2.02, 18.14, 24.34], [2.02, 16.12, 25.66], [0.0, 18.14, 26.89], [2.02, 16.12, 28.83], [-0.0, 18.15, 30.06], [-0.0, 16.13, 31.37], [2.01, 18.14, 31.38], [2.02, 16.13, 32.69], [-0.0, 18.14, 33.95], [3.13, 18.67, 52.7], [1.11, 19.75, 52.1], [3.13, 0.82, 50.57], [3.12, 18.79, 49.09], [1.11, 19.87, 48.44], [3.12, 18.8, 46.65], [1.11, 19.88, 46.03], [3.12, 0.87, 44.59], [3.12, 18.82, 43.14], [1.11, 19.89, 42.53], [3.1, 18.84, 40.75], [1.08, 19.9, 40.11], [3.34, 0.88, 38.56], [3.3, 18.95, 37.03], [1.3, 20.05, 36.35], [1.11, 15.32, 52.7], [3.13, 16.4, 52.1], [1.11, 17.62, 50.57], [1.11, 15.43, 49.09], [3.12, 16.51, 48.44], [1.11, 15.44, 46.65], [3.12, 16.52, 46.03], [1.11, 17.67, 44.59], [1.11, 15.46, 43.14], [3.12, 16.54, 42.53], [1.12, 15.51, 40.75], [3.14, 16.56, 40.13], [0.93, 17.75, 38.6], [0.97, 15.56, 37.18], [2.98, 16.6, 36.55], [3.13, 11.96, 52.7], [1.11, 13.04, 52.1], [3.13, 14.26, 50.57], [3.12, 12.07, 49.09], [1.11, 13.15, 48.44], [3.12, 12.08, 46.65], [1.11, 13.16, 46.03], [3.12, 14.31, 44.59], [3.12, 12.1, 43.14], [1.11, 13.18, 42.53], [3.12, 12.14, 40.77], [1.1, 13.21, 40.16], [3.24, 14.39, 38.71], [3.21, 12.24, 37.31], [1.21, 13.25, 36.7], [1.11, 8.6, 52.7], [3.13, 9.68, 52.1], [1.11, 10.9, 50.57], [1.11, 8.72, 49.09], [3.12, 9.79, 48.44], [1.11, 8.72, 46.65], [3.12, 9.8, 46.03], [1.11, 10.95, 44.59], [1.11, 8.74, 43.14], [3.12, 9.82, 42.53], [1.11, 8.75, 40.75], [3.12, 9.85, 40.16], [1.04, 11.06, 38.8], [1.04, 8.9, 37.35], [3.04, 9.95, 36.88], [3.13, 5.24, 52.7], [1.11, 6.32, 52.1], [3.13, 7.54, 50.57], [3.12, 5.36, 49.09], [1.11, 6.43, 48.44], [3.12, 5.37, 46.65], [1.11, 6.44, 46.03], [3.12, 7.59, 44.59], [3.12, 5.38, 43.14], [1.11, 6.46, 42.53], [3.11, 5.37, 40.76], [1.1, 6.46, 40.14], [3.21, 7.61, 38.77], [3.22, 5.57, 37.19], [1.21, 6.68, 36.69], [1.11, 1.88, 52.7], [3.13, 2.96, 52.1], [1.11, 4.18, 50.57], [1.11, 2.0, 49.09], [3.12, 3.08, 48.44], [1.11, 2.01, 46.65], [3.12, 3.08, 46.03], [1.11, 4.23, 44.59], [1.11, 2.03, 43.14], [3.12, 3.1, 42.53], [1.13, 2.02, 40.73], [3.15, 3.12, 40.12], [0.97, 4.28, 38.67], [0.98, 2.18, 37.08], [2.98, 3.31, 36.57]], "largest_force_eV_per_A": 0.028}, "run_times": ["structure search with the learned potential PET-MAD and D3 (210 atoms): 249 s on 16 vCPUs (Intel Xeon).", "r²SCAN+rVV10 potentials and edges of a bulk crystal in our DFT code, 2 runs (5 to 6 atoms): 6 to 10 s each on 16 vCPUs (AMD EPYC, Intel Xeon).", "HSE06 band edges of a bulk crystal in our DFT code (6 atoms): 9 s on 16 vCPUs (AMD EPYC).", "HSE06 band edges of a bulk crystal in our DFT code (5 atoms): 28 s on 16 vCPUs (Intel Xeon).", "r²SCAN+rVV10 relaxation of a slab in our DFT code, 4 runs (90 to 210 atoms): 227 to 3,871 s each on 16 vCPUs (Intel Xeon).", "r²SCAN+rVV10 single point of a slab in our DFT code (210 atoms): 606 s on 60 vCPUs (Intel Xeon).", "r²SCAN+rVV10 single point of a slab in our DFT code, 2 runs (90 to 120 atoms): 88 to 400 s each on 16 vCPUs (Intel Xeon)."]}